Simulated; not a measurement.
{"film": "amorphous Sn–Zn oxide (Sn:Zn = 1:2)", "defect": "an oxygen vacancy", "series": "Oxygen vacancies in amorphous Sn–Zn oxide (Sn:Zn = 1:2), from site to site", "method": "Plane-wave PAW DFT in our DFT code, at the one k-point (¼, ¼, ¼) and at the film's own fixed lattice. r²SCAN found the structures, with the middle of a smooth cutoff at 330 eV in the searches and then at 540 eV. HSE06, DD-PBE0 and HISS are single points at those structures, at 510 eV. DD-PBE0 has 1/ε∞ = 0.269 of exact exchange, by the film's calculated ε∞, and HISS is a double range-separated hybrid. An even number of electrons was relaxed without spin, and then tested for a lower magnetic state in r²SCAN, but in the hybrids only at saddles with a narrow gap. \"HSE06, relaxed\" is no single point, but has each structure converged again in HSE06. At each charge DFT relaxed starting structures about the site, and for a full shell that stayed there a learned potential proposed more. The lowest form at the site was taken, which needn't be the lowest in the cell. Where hops were searched, it then settled, step by step, into any lower minimum that it reaches with its electrons kept, either over less than 0.2 eV or, if that minimum is no hop away, by a way no higher than its lowest hop. Values are for the settled form unless they say otherwise. A vacancy lies at that O site of the perfect film which is left over when all O are matched to those by the least movement, so it can move while trapped electrons stay on some of the same metals. An ionised one often settles at another site, and its main level then includes that move. Annealing, which wasn't done, would let an ionised one find lower sites and the glass close up further about it, and so raise its levels. Where no other start held two electrons, some moved metals or an O by 1 to 3 Å to make room for them, and how fast such a form arises is unknown. A hop moves an O or H by over 1.5 Å to another site, or changes what an H is bonded to. It keeps any trapped electrons at every minimum and saddle on its way, and in r²SCAN has a barrier back of at least 0.15 eV. Its barrier is r²SCAN's highest saddle over the start, with no zero-point energy or correction for images. Where it has several, those within 0.1 eV of that one were tested too, and some lower ones, as where its prefactor is large. Its rate adds the waiting time over any of them that lengthens the wait by a quarter or more in some method. An untested one may still be the slowest. A rate is along that one way, and counts no time in any minimum but the start. A hop's end may fall further. A single hop may be undone, so these aren't the activation energies of diffusion. Climbing-image nudged elastic bands (NEBs) ran towards the likeliest neighbouring minima. A saddle was sought at each hump, and any that converged was relaxed down both sides, until saddles, or NEBs with no hump, joined the two ends, or a few rounds had run. The lowest hops found are given, with each sort of end in turn. Rates are from harmonic transition-state theory with quantum modes and no thermal expansion, times Skodje and Truhlar's tunnelling factor for a parabolic barrier. A prefactor is one saddle's rate divided by exp(−barrier/kT), so it includes the zero-point energy, which the barrier leaves out. Every method's rate has r²SCAN's prefactor, in which any other mode within 15 cm⁻¹ of zero counts as 15. The modes are the whole cell's, at the lower cutoff. Structures and charges are r²SCAN's. A metal counts as bonded to O and to H within 2.6 and 2.35 Å for Sn and 2.5 and 2.25 Å for Zn. A bond to O is broken or made if it passes that by 0.15 Å on both sides. Coordinates are in Å from the O, the vacant site, the H or the middle of two H.", "film's_making": "The film is modelled by 6 cubic and periodic cells of 154 atoms, with no surface and no hydrogen of their own. They're fully oxidised (Sn at +4, Zn at +2), so no cation dopes them, and they have no carriers. A learned potential cooled each from a melt, at 30 K/ps from 1,900 to 700 K, at no pressure. Its cations began mixed at random, and cells so small can't show whether they would separate. 1 more of this film's cells was dropped for beginning to crystallise. r²SCAN relaxed the cells to zero pressure, though a cube keeps a shear stress, mostly of 1 to 2 GPa, and aged them: it put a vacancy (neutral, and +2) or a proton at each O, or a hydride beside each metal atom, relaxed, undid that and relaxed again, and kept forms that were over 0.04 eV lower with no O–O or metal–metal bond. A wider search can still find lower ones. A sputtered or ALD film isn't made so, and its structure may differ.", "known_errors": "A random sample of defects was repeated, across some tens of amorphous oxides of In or Sn with various other cations. At the same structures, 55 r²SCAN barriers differed in VASP by 0.04 eV (root mean square; 5% of their mean). Against the RPA at the same structures, 227 barriers differed by 14% of their mean in r²SCAN, 8% in HSE06, 7% in DD-PBE0 and 18% in HISS (root mean squares). On average r²SCAN's were 7% lower, and HISS's 7% higher. The following tests are of the same methods in amorphous In–Ga–Zn oxides, and not in this film. At 34 sites r²SCAN's search was repeated with twice the effort and another seed. Of their 50 lowest barriers, 37 stayed within 0.05 eV. The rest moved by a median of 24%, and three several-fold, mostly as the defect began in another form. At the full cutoff and with opposite finite differences, 12 hops' r²SCAN prefactors moved by 0.08 of a decade (root mean square; 20%), but the harmonic approximation itself wasn't tested. Converged again in cells eight times as large, in r²SCAN at the lower cutoff, 61 barriers moved by 0.10 eV (root mean square; 12% of their mean), and most where the defect rearranges the film widely. Nine more had saddles whose filled level lay over r²SCAN's conduction edge or within 0.3 eV of it, and at least four of those ionised. Even with their electrons kept at the defect, the nine fell by 25% on average (17% in HSE06 at those structures), and two by over 75%. ", "lab_check": "Nothing that this method gives for defects in this film has been checked against measurements. Against six measured amorphous oxides with Sn or Mg, HSE06's gaps were on average 31% too narrow, and HISS's and DD-PBE0's 12 and 15% off (root mean squares). What follows is of the same method in oxides of In, Ga and Zn alone. We found no measured barrier or rate that is known to be this defect's, so these values are unchecked. Models of films' anneals and transistors' drift that were built on like calculations have missed their tests against measurements.", "cell": {"atoms": "Sn22 Zn44 O88", "side_Å": 12.62, "film's_density_g/cm³": 5.98}, "site": "cell 5, site 129 (Sn2Zn), an O that was chosen at random, apart from its cell's others", "charges": [{"charge": "+2", "start": {"vacant_O_site_in_the_perfect_film": {"its_metals_(and_how_many_O_each_has)": "Zn at 2.04 Å (5 O), Sn at 2.06 Å (6 O), Sn at 2.09 Å (5 O)", "Bader_charge_e": -1.28, "electron's_potential_energy_over_the_mean_at_O_eV": -0.05}}, "search": "13 relaxations at neighbouring places, 49 NEBs and 56 saddles", "hops": [{"hop": "the vacancy moves", "saddles_on_the_way": 4, "film's_change": {"furthest_move": "O by 2.72 Å", "move_over_0.5_Å": "6 O and 6 Zn", "bonds_broken": "1 Sn–O and 7 Zn–O", "bonds_made": "7 Zn–O"}, "saddle": {"its_unstable_mode_moves_most": "O", "moving_O's_metals": "Zn at 1.86 Å (3 O), Sn at 1.97 Å (5 O)", "atoms_within_3.5_Å_of_the_moving_O_xyz": "O 0.00 0.00 0.00; Zn 1.03 -1.41 -0.62; Sn -1.20 1.03 -1.18; O 0.10 0.71 -2.71; Zn 1.92 2.21 -0.20; O -0.59 2.83 -0.61; O -2.86 0.85 -0.03; O 0.08 -3.06 -0.13; Zn -0.57 0.23 3.09; O -1.68 -1.30 2.39; O -1.39 1.78 2.48; O 1.17 2.82 1.48; O 2.70 -1.59 -1.35; Zn -3.25 -0.84 0.96", "imaginary_wavenumber_cm⁻¹": 82}, "end": {"metals_about_the_emptied_site": "SnZn3"}, "end_over_the_start_eV": {"r²SCAN": -0.14, "HSE06": -0.07, "DD-PBE0": -0.05, "HISS": 0.1, "HSE06, relaxed": -0.08}, "barrier_eV": {"r²SCAN": 0.34, "HSE06": 0.36, "DD-PBE0": 0.38, "HISS": 0.54, "HSE06, relaxed": 0.35}, "barrier's_range_across_methods": {"eV": 0.2, "percent_of_their_mean": 50}, "zero-point_change_eV": -0.03, "other_saddles_that_slow_it": [{"over_r²SCAN's_highest_eV": {"r²SCAN": -0.14, "HSE06": -0.16, "DD-PBE0": -0.18, "HISS": -0.31}, "imaginary_wavenumber_cm⁻¹": 81, "zero-point_change_eV": 0.0, "prefactor_THz": {"100 °C": 2.4, "250 °C": 2.4, "400 °C": 2.5}}], "rates": {"100 °C": {"prefactor_THz": 29.0, "log10_of_the_rate_per_second": {"r²SCAN": 8.8, "HSE06": 8.6, "DD-PBE0": 8.3, "HISS": 6.1, "HSE06, relaxed": 8.7}, "range_in_decades": 2.6}, "250 °C": {"prefactor_THz": 26.0, "log10_of_the_rate_per_second": {"r²SCAN": 9.9, "HSE06": 9.8, "DD-PBE0": 9.6, "HISS": 8.2, "HSE06, relaxed": 9.9}, "range_in_decades": 1.7}, "400 °C": {"prefactor_THz": 25.0, "log10_of_the_rate_per_second": {"r²SCAN": 10.5, "HSE06": 10.5, "DD-PBE0": 10.4, "HISS": 9.3, "HSE06, relaxed": 10.5}, "range_in_decades": 1.2}}, "notes": ["Its rates count the other saddle given too, while the barrier and the prefactor beside them are those of r²SCAN's highest alone. A height over it is from single points at both saddles, as the search left them, with spin tested only at a narrow gap. Relaxed HSE06 takes HSE06's."]}, {"hop": "the vacancy moves", "saddles_on_the_way": 6, "film's_change": {"furthest_move": "O by 2.49 Å", "move_over_0.5_Å": "7 O, 8 Zn and 1 Sn", "bonds_broken": "1 Sn–O and 9 Zn–O", "bonds_made": "2 Sn–O and 8 Zn–O"}, "saddle": {"its_unstable_mode_moves_most": "O", "moving_O's_metals": "Sn at 1.96 Å (4 O), Sn at 2.02 Å (5 O)", "atoms_within_3.5_Å_of_the_moving_O_xyz": "O 0.00 0.00 0.00; Sn -1.77 -0.78 -0.32; Sn 1.86 -0.78 -0.13; O 2.41 1.13 0.42; Zn -0.48 2.10 -2.10; O 1.38 -2.50 -0.97; O -1.96 -0.76 -2.29; O -1.46 2.74 -0.60; O -1.81 -2.56 0.44; Zn -1.75 1.42 2.62; O -2.80 -0.02 2.10", "imaginary_wavenumber_cm⁻¹": 54}, "end": {"metals_about_the_emptied_site": "SnZn3"}, "end_over_the_start_eV": {"r²SCAN": -0.76, "HSE06": -0.72, "DD-PBE0": -0.71, "HISS": -0.64, "HSE06, relaxed": -0.72}, "barrier_eV": {"r²SCAN": 0.48, "HSE06": 0.5, "DD-PBE0": 0.52, "HISS": 0.58, "HSE06, relaxed": 0.48}, "barrier's_range_across_methods": {"eV": 0.1, "percent_of_their_mean": 20}, "zero-point_change_eV": -0.03, "other_saddles_that_slow_it": [{"over_r²SCAN's_highest_eV": {"r²SCAN": -0.18, "HSE06": -0.24, "DD-PBE0": -0.26, "HISS": -0.3}, "imaginary_wavenumber_cm⁻¹": 95, "zero-point_change_eV": 0.0, "prefactor_THz": {"100 °C": 32.0, "250 °C": 33.0, "400 °C": 34.0}}, {"over_r²SCAN's_highest_eV": {"r²SCAN": -0.27, "HSE06": -0.3, "DD-PBE0": -0.32, "HISS": -0.35}, "imaginary_wavenumber_cm⁻¹": 81, "zero-point_change_eV": 0.0, "prefactor_THz": {"100 °C": 2.4, "250 °C": 2.4, "400 °C": 2.5}}], "rates": {"100 °C": {"prefactor_THz": 670.0, "log10_of_the_rate_per_second": {"r²SCAN": 8.3, "HSE06": 8.1, "DD-PBE0": 7.8, "HISS": 6.9, "HSE06, relaxed": 8.3}, "range_in_decades": 1.4}, "250 °C": {"prefactor_THz": 670.0, "log10_of_the_rate_per_second": {"r²SCAN": 9.9, "HSE06": 9.9, "DD-PBE0": 9.7, "HISS": 9.1, "HSE06, relaxed": 10.0}, "range_in_decades": 0.9}, "400 °C": {"prefactor_THz": 680.0, "log10_of_the_rate_per_second": {"r²SCAN": 10.6, "HSE06": 10.6, "DD-PBE0": 10.6, "HISS": 10.2, "HSE06, relaxed": 10.8}, "range_in_decades": 0.5}}, "notes": ["Its rates count the other saddles given too, while the barrier and the prefactor beside them are those of r²SCAN's highest alone. A height over it is from single points at both saddles, as the search left them, with spin tested only at a narrow gap. Relaxed HSE06 takes HSE06's."]}, {"hop": "the vacancy moves", "saddles_on_the_way": 6, "at_the_highest": "a rearrangement on the way", "film's_change": {"furthest_move": "O by 2.02 Å", "move_over_0.5_Å": "10 O, 6 Zn and 2 Sn", "bonds_broken": "1 Sn–O and 9 Zn–O", "bonds_made": "1 Sn–O and 9 Zn–O"}, "saddle": {"its_unstable_mode_moves_most": "O", "moving_O's_metals": "Sn at 1.95 Å (5 O), Sn at 1.99 Å (5 O)", "atoms_within_3.5_Å_of_the_moving_O_xyz": "O 0.00 0.00 0.00; Sn -1.29 0.80 1.22; Sn 1.42 -0.02 -1.40; Zn -1.79 0.11 -1.85; O -0.06 -0.48 -2.59; O -0.44 -0.30 2.72; O -2.65 1.07 -0.24; O -0.35 2.60 1.34; O 1.55 1.96 -1.62; O 3.03 -0.33 -0.29; Zn 1.23 2.88 0.06; Zn 0.18 -2.12 2.71", "imaginary_wavenumber_cm⁻¹": 78}, "end": {"metals_about_the_emptied_site": "Sn2Zn"}, "end_over_the_start_eV": {"r²SCAN": 0.02, "HSE06": 0.14, "DD-PBE0": 0.19, "HISS": 0.52, "HSE06, relaxed": 0.13}, "barrier_eV": {"r²SCAN": 0.54, "HSE06": 0.58, "DD-PBE0": 0.61, "HISS": 0.79, "HSE06, relaxed": 0.58}, "barrier's_range_across_methods": {"eV": 0.25, "percent_of_their_mean": 40}, "zero-point_change_eV": -0.08, "other_saddles_that_slow_it": [{"over_r²SCAN's_highest_eV": {"r²SCAN": -0.01, "HSE06": 0.02, "DD-PBE0": 0.03, "HISS": 0.1}, "imaginary_wavenumber_cm⁻¹": 48, "zero-point_change_eV": -0.11, "prefactor_THz": {"100 °C": 470.0, "250 °C": 310.0, "400 °C": 260.0}}], "rates": {"100 °C": {"prefactor_THz": 270.0, "log10_of_the_rate_per_second": {"r²SCAN": 6.9, "HSE06": 6.2, "DD-PBE0": 5.7, "HISS": 2.6, "HSE06, relaxed": 6.3}, "range_in_decades": 4.4}, "250 °C": {"prefactor_THz": 200.0, "log10_of_the_rate_per_second": {"r²SCAN": 8.9, "HSE06": 8.4, "DD-PBE0": 8.0, "HISS": 5.8, "HSE06, relaxed": 8.4}, "range_in_decades": 3.1}, "400 °C": {"prefactor_THz": 180.0, "log10_of_the_rate_per_second": {"r²SCAN": 10.0, "HSE06": 9.6, "DD-PBE0": 9.3, "HISS": 7.6, "HSE06, relaxed": 9.6}, "range_in_decades": 2.4}}, "notes": ["Its rates count the other saddle given too, while the barrier and the prefactor beside them are those of r²SCAN's highest alone. A height over it is from single points at both saddles, as the search left them, with spin tested only at a narrow gap. Relaxed HSE06 takes HSE06's."]}]}, {"charge": "0", "start": {"vacant_O_site_in_the_perfect_film,_which_isn't_the_chosen_one": {"its_metals_(and_how_many_O_each_has)": "Zn at 2.04 Å (5 O), Zn at 2.04 Å (4 O), Sn at 2.05 Å (5 O), Zn at 2.12 Å (4 O)", "Bader_charge_e": -1.29, "electron's_potential_energy_over_the_mean_at_O_eV": 0.06}, "trapped_electrons": {"in_a_bond_or_lone_pair_whose_level_is_mixed_with_r²SCAN's_highest_valence_state,_or_lies_under_it": "Sn with 3 O (and gains 0.99 e), Zn with 4 O (and gains 0.13 e)", "closest_of_those_metals": "Sn–Zn at 2.88 Å, against 3.16 in the perfect film"}}, "search": "26 relaxations at neighbouring places, 56 NEBs and 59 saddles", "ionising": "It can give electrons to the conduction band. In r²SCAN the lowest such way found has its top 1.69 eV over the start. That is only an upper bound, and has no rate, since the band lies well over its true edge at this k-point.", "hops": [{"hop": "the O about it rearrange, while its electrons stay on the same metal", "saddles_on_the_way": 2, "at_the_highest": "a rearrangement on the way", "film's_change": {"furthest_move": "O by 2.96 Å", "move_over_0.5_Å": "2 O, 2 Zn and 1 Sn", "bonds_broken": "1 Sn–O and 4 Zn–O", "bonds_made": "2 Sn–O and 3 Zn–O"}, "saddle": {"its_unstable_mode_moves_most": "Sn", "moving_O's_metals": "Zn at 2.03 Å (4 O), Sn at 2.08 Å (6 O), Zn at 2.13 Å (5 O), Sn at 2.25 Å (4 O)", "atoms_within_3.5_Å_of_the_moving_O_xyz": "O 0.00 0.00 0.00; Zn -0.48 1.94 -0.35; Sn 1.49 -0.70 1.28; Zn -0.82 -0.83 -1.78; Sn -1.81 -0.47 1.25; O -0.65 1.40 -2.20; O -0.13 -1.15 2.45; O -2.43 -1.20 -0.62; O 1.76 1.24 1.98; O 1.70 -2.63 0.66; O 3.20 -0.36 0.18; O 0.29 -2.36 -2.37; O -1.70 2.70 1.08; O 0.76 3.39 0.14", "imaginary_wavenumber_cm⁻¹": 130}, "end": {"trapped_electrons": {"of_the_highest_filled_level": "Sn with 4 O has 21% (and gains 0.88 e), Zn with 3 O has 12% (and gains 0.23 e)", "closest_of_those_metals": "Sn–Zn at 2.84 Å, against 3.49 in the perfect film"}, "metals_about_the_emptied_site": "SnZn2"}, "end_over_the_start_eV": {"r²SCAN": 0.53, "HSE06": 0.54, "DD-PBE0": 0.56, "HISS": 0.63}, "barrier_eV": {"r²SCAN": 1.54, "HSE06": 1.69, "DD-PBE0": 1.76, "HISS": 1.98, "HSE06, relaxed": 1.55}, "barrier's_range_across_methods": {"eV": 0.44, "percent_of_their_mean": 26}, "zero-point_change_eV": -0.04, "rates": {"100 °C": {"prefactor_THz": 80.0, "log10_of_the_rate_per_second": {"DD-PBE0": -9.8, "HISS": -12.9, "HSE06, relaxed": -7.0}, "range_in_decades": 5.9}, "250 °C": {"prefactor_THz": 72.0, "log10_of_the_rate_per_second": {"DD-PBE0": -3.1, "HISS": -5.3, "HSE06, relaxed": -1.1}, "range_in_decades": 4.2}, "400 °C": {"prefactor_THz": 70.0, "log10_of_the_rate_per_second": {"DD-PBE0": 0.7, "HISS": -1.0, "HSE06, relaxed": 2.2}, "range_in_decades": 3.3}}, "notes": ["At the saddle, in r²SCAN and HSE06, the highest filled level lies over the conduction edge or within 0.3 eV of it, so in a larger cell the band may take its electrons.", "At the end, relaxing in HSE06 led to another structure, with a move of 0.6 Å, so that has no value."]}, {"hop": "the vacancy moves", "saddles_on_the_way": 5, "film's_change": {"furthest_move": "O by 3.16 Å", "move_over_0.5_Å": "5 O and 2 Zn", "bonds_broken": "3 Sn–O and 8 Zn–O", "bonds_made": "2 Sn–O and 8 Zn–O"}, "saddle": {"its_unstable_mode_moves_most": "O", "moving_O's_metals": "Sn at 2.04 Å (5 O), Zn at 2.04 Å (4 O), Sn at 2.23 Å (4 O), Zn at 2.25 Å (5 O)", "atoms_within_3.5_Å_of_the_moving_O_xyz": "O 0.00 0.00 0.00; Sn 1.63 -0.54 1.10; Zn -0.40 1.94 -0.48; Sn -1.84 -0.66 1.08; Zn -0.74 -0.78 -1.98; O -2.39 -1.09 -0.87; O -0.51 1.39 -2.35; O 1.92 1.30 1.79; O 0.74 -2.02 2.05; O 2.70 -1.18 -0.48; O -1.58 2.78 0.88; O 0.46 -2.24 -2.52; O 0.89 3.38 -0.03", "imaginary_wavenumber_cm⁻¹": 122}, "end": {"trapped_electrons": {"in_a_bond_or_lone_pair_whose_level_is_mixed_with_r²SCAN's_highest_valence_state,_or_lies_under_it": "Sn with 3 O (and gains 0.98 e)"}, "metals_about_the_emptied_site": "Sn2"}, "end_over_the_start_eV": {"r²SCAN": -0.25, "HSE06": -0.23, "DD-PBE0": -0.23, "HISS": -0.2, "HSE06, relaxed": -0.23}, "barrier_eV": {"r²SCAN": 1.91, "HSE06": 2.12, "DD-PBE0": 2.21, "HISS": 2.43, "HSE06, relaxed": 2.12}, "barrier's_range_across_methods": {"eV": 0.52, "percent_of_their_mean": 24}, "zero-point_change_eV": -0.04, "rates": {"100 °C": {"prefactor_THz": 32.0, "log10_of_the_rate_per_second": {"DD-PBE0": -16.4}}, "250 °C": {"prefactor_THz": 29.0, "log10_of_the_rate_per_second": {"DD-PBE0": -7.8}}, "400 °C": {"prefactor_THz": 28.0, "log10_of_the_rate_per_second": {"DD-PBE0": -3.1}}}, "notes": ["At the saddle, in r²SCAN, HSE06, HISS and relaxed HSE06, the highest filled level lies over the conduction edge or within 0.3 eV of it, so in a larger cell the band may take its electrons.", "At the saddle, in r²SCAN, HSE06, DD-PBE0, HISS and relaxed HSE06, two electrons are unpaired, though the structure was found without spin.", "At the saddle, the program warns of gap_may_close in HSE06 and relaxed HSE06."]}]}], "note_on_the_runs": "A run of rough relaxations has up to four, with the time of all and the steps of the longest.", "run_times": ["rough r²SCAN relaxations of a search, in our DFT code, 16 runs (153 atoms): 74 to 1,279 s each on 4 vCPUs (AMD EPYC, Intel Xeon).", "rough r²SCAN bands, with their saddles and descents, in our DFT code, 105 runs (153 atoms): 123 to 7,142 s each on 4 vCPUs (AMD EPYC, AMD EPYC 9755, Intel Xeon).", "r²SCAN saddle search and single point, in our DFT code, 6 runs (153 atoms): 201 to 690 s each on 8 vCPUs (AMD EPYC, Intel Xeon).", "single points in HSE06, DD-PBE0, HISS, with the search for lower states, in our DFT code, 10 runs (153 atoms): 35 to 193 s each on one H100.", "HSE06 saddle search and single point, in our DFT code, 5 runs (153 atoms): 26 to 95 s each on one H100.", "r²SCAN relaxation and single point, in our DFT code, 5 runs (153 atoms): 165 to 851 s each on 8 vCPUs (AMD EPYC, AMD EPYC 9755, Intel Xeon).", "HSE06 relaxation and single point, in our DFT code, 5 runs (153 atoms): 19 to 50 s each on one H100.", "the whole cell's rough r²SCAN force constants, by finite differences, in our DFT code, 13 runs (153 atoms): 139 to 184 s each on one H100.", "single points in r²SCAN, HSE06, DD-PBE0, HISS, with the search for lower states, in our DFT code, 11 runs (153 atoms): 37 to 101 s each on one H100."]}